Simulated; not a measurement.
{"material": "amorphous Si₆₈Sr₃₂ oxynitride with 14% N", "family": "silicate, aluminate and oxynitride glasses", "design": {"Al": 0, "Mg": 0, "Sr": 32, "La": 0, "Y": 0, "Sc": 0, "Ta": 0, "Ti": 0, "nitrogen": 14}, "nominal_atomic_percent": {"Si": 26.46, "Sr": 12.45, "O": 52.54, "N": 8.55}, "method": "One small cell of this glass, which a learned potential quenched from the melt. r²SCAN in the DFT code relaxed the atoms without spin, in a cell whose volume the potential had set, and HSE06 was run on the result. A gap lies between a cell's highest filled and lowest empty levels at Γ, so tail and defect states count. The formation energy is from the elements' crystals and O₂ and N₂ molecules, with no correction. The quench is many orders of magnitude faster than any real melt's, and the glass has no hydrogen or pores, so a deposited film may be denser or lighter. This composition may crystallise, unmix or lose nitrogen when it is really melted.", "check_against_measurements": "None of these values has been checked against measurements.", "atoms_in_the_cell": {"N": 8, "O": 42, "Si": 22, "Sr": 10}, "shows_crystalline_order": false, "formation_energy_ev_per_atom": -2.735, "r2scan_gap_ev": 4.12, "hse06_gap_ev": 5.038, "relaxation": {"converged": true, "steps": 6, "energy_change_ev": -0.104, "largest_force_left_ev_per_angstrom": 0.063}, "structure_from_the_learned_potential": {"cubic_cell_side_angstrom": 10.618, "positions_angstrom": {"N": [[0.302, 0.801, 3.606], [1.45, 9.104, 5.091], [0.163, 6.847, 6.244], [7.994, 7.265, 2.466], [9.232, 8.687, 4.679], [0.19, 7.386, 3.231], [8.47, 4.144, 9.774], [9.491, 9.641, 1.986]], "O": [[5.586, 6.523, 3.268], [9.828, 5.365, 1.867], [0.716, 4.128, 10.121], [1.304, 6.347, 8.866], [1.661, 5.998, 1.059], [5.292, 0.567, 7.496], [1.922, 2.328, 7.484], [4.371, 4.66, 4.643], [8.276, 4.978, 4.094], [10.198, 1.952, 9.454], [10.278, 3.936, 7.703], [7.297, 6.87, 8.025], [0.515, 3.043, 5.369], [1.708, 3.137, 2.965], [2.662, 7.457, 6.969], [3.309, 4.985, 10.075], [6.623, 8.897, 4.23], [2.415, 1.155, 4.731], [0.87, 10.069, 0.021], [5.284, 2.117, 2.346], [5.971, 1.731, 5.327], [7.483, 2.055, 7.561], [5.698, 8.79, 1.839], [3.159, 10.004, 8.499], [4.807, 5.871, 8.1], [3.954, 9.54, 5.941], [8.191, 0.399, 3.896], [6.164, 2.93, 0.044], [9.053, 1.759, 1.823], [3.51, 2.215, 0.479], [8.959, 9.537, 9.92], [3.517, 7.273, 4.561], [7.485, 10.294, 6.296], [10.377, 7.643, 0.599], [5.548, 0.413, 0.198], [2.674, 10.021, 2.766], [5.761, 6.645, 5.867], [1.957, 4.843, 6.81], [5.378, 8.549, 7.834], [6.012, 5.463, 10.383], [4.391, 7.44, 10.256], [7.362, 4.604, 1.696]], "Si": [[4.765, 6.203, 4.647], [9.322, 8.263, 2.977], [4.398, 9.826, 7.532], [0.164, 7.903, 4.951], [6.641, 1.074, 6.657], [1.011, 3.48, 6.877], [8.369, 5.551, 2.604], [9.944, 3.549, 9.317], [9.432, 0.536, 2.77], [1.688, 10.409, 3.958], [10.122, 9.275, 0.393], [5.825, 7.017, 7.454], [0.284, 6.577, 1.736], [1.207, 2.201, 4.146], [1.719, 5.409, 10.12], [1.448, 6.385, 7.208], [5.067, 1.85, 0.73], [7.122, 4.28, 0.078], [7.914, 9.702, 4.872], [6.431, 7.879, 2.905], [4.596, 5.969, 9.732], [2.887, 8.331, 5.624]], "Sr": [[3.688, 4.187, 2.212], [4.165, 3.134, 6.587], [6.918, 8.153, 10.274], [3.522, 9.52, 0.372], [7.875, 1.229, 9.857], [8.617, 5.508, 6.522], [1.062, 1.901, 0.863], [7.28, 2.788, 3.514], [4.858, 0.102, 3.644], [0.924, 0.206, 8.216]]}}, "structure_relaxed_by_dft": {"cubic_cell_side_angstrom": 10.618, "positions_angstrom": {"N": [[0.326, 0.811, 3.561], [1.443, 9.09, 5.067], [0.16, 6.828, 6.221], [7.992, 7.245, 2.45], [9.231, 8.669, 4.664], [0.167, 7.386, 3.207], [8.457, 4.096, 9.767], [9.473, 9.649, 1.993]], "O": [[5.596, 6.52, 3.288], [9.826, 5.369, 1.822], [0.701, 4.154, 10.107], [1.304, 6.362, 8.844], [1.651, 6.034, 1.018], [5.301, 0.536, 7.533], [1.945, 2.344, 7.481], [4.367, 4.677, 4.681], [8.309, 4.962, 4.082], [10.211, 1.961, 9.454], [10.286, 3.94, 7.697], [7.304, 6.854, 8.025], [0.516, 3.045, 5.377], [1.717, 3.152, 2.986], [2.663, 7.462, 6.961], [3.3, 4.976, 10.049], [6.642, 8.902, 4.209], [2.41, 1.165, 4.727], [0.871, 10.11, 0.072], [5.311, 2.127, 2.348], [5.919, 1.698, 5.324], [7.442, 2.063, 7.527], [5.704, 8.766, 1.824], [3.165, 9.978, 8.539], [4.812, 5.859, 8.094], [3.943, 9.536, 5.962], [8.209, 0.408, 3.926], [6.14, 2.928, 0.028], [9.046, 1.77, 1.844], [3.5, 2.196, 0.53], [8.967, 9.586, 9.921], [3.537, 7.292, 4.558], [7.477, 10.288, 6.303], [10.357, 7.672, 0.579], [5.539, 0.404, 0.205], [2.692, 10.028, 2.772], [5.778, 6.653, 5.875], [1.964, 4.847, 6.811], [5.375, 8.529, 7.856], [6.001, 5.456, 10.377], [4.387, 7.431, 10.242], [7.363, 4.587, 1.691]], "Si": [[4.777, 6.214, 4.663], [9.308, 8.263, 2.96], [4.39, 9.806, 7.559], [0.155, 7.887, 4.928], [6.61, 1.061, 6.649], [1.024, 3.483, 6.876], [8.379, 5.529, 2.589], [9.939, 3.547, 9.307], [9.428, 0.543, 2.775], [1.7, 10.421, 3.953], [10.117, 9.314, 0.392], [5.838, 7.008, 7.461], [0.267, 6.593, 1.701], [1.213, 2.212, 4.156], [1.715, 5.416, 10.095], [1.452, 6.387, 7.188], [5.06, 1.838, 0.737], [7.105, 4.264, 0.068], [7.923, 9.699, 4.883], [6.432, 7.871, 2.893], [4.587, 5.967, 9.722], [2.886, 8.338, 5.616]], "Sr": [[3.728, 4.15, 2.255], [4.185, 3.168, 6.668], [6.938, 8.168, 10.268], [3.475, 9.487, 0.399], [7.86, 1.254, 9.832], [8.618, 5.485, 6.523], [1.062, 1.934, 0.897], [7.308, 2.776, 3.527], [4.874, 0.101, 3.617], [0.936, 0.215, 8.277]]}}, "run_times": ["a learned potential's quench at 7 K/ps in LAMMPS, 4 melts to a run, 4 runs (398 to 401 atoms): 2,812 to 3,632 s each on 4 vCPUs (AMD EPYC).", "a learned potential's quench of 6 small cells in LAMMPS (77 atoms): 198 s on 4 vCPUs (AMD EPYC).", "r²SCAN relaxation, 6 runs (77 to 82 atoms): 27 to 88 s each on 16 vCPUs (AMD EPYC, Intel Xeon).", "r²SCAN single point, 6 runs (77 to 82 atoms): 5 to 9 s each on 16 vCPUs (AMD EPYC, Intel Xeon).", "HSE06 single point, 6 runs (77 to 82 atoms): 12 to 34 s each on 16 vCPUs (AMD EPYC, Intel Xeon)."]}